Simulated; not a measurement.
{"formula": "FrMgSb", "space_group": "P4/nmm", "property": "band gap", "method": {"name": "HSE06, without phonons or spin–orbit coupling, but for the values that name the coupling", "program": "dft", "known_error": "In our tests on 150 semiconductors to which it gave 1 to 4 eV, HSE06 missed the measured gap by 0.3 eV on average, and was up to about 1 eV too narrow in ionic ones."}, "notes": ["The change that spin–orbit coupling makes to the gap is from HSE06 made self-consistent with it.", "In our tests on 16 gaps under 4 eV, HSE06 with the coupling was 0.2 eV narrower than measured on average, and it can be 1 eV narrower in an ionic crystal.", "The remaining notes are on the crystal's structure and ground state.", "Nearly all the compounds of Fr from which the hull is built are copies of like elements' compounds, so a missing competing phase is likelier than usual."], "values": {"band_gap_eV": 1.34, "gap_type": "indirect", "valence_top_at": "Z", "conduction_bottom_at": "Γ", "least_direct_gap_eV": 1.41, "least_direct_gap_at": "Γ", "band_gap_with_spin_orbit_eV": 1.09, "least_direct_gap_with_spin_orbit_eV": 1.16}, "structure": {"origin_choice": 2, "cell": {"a": 4.92, "c": 9.121}, "sites": [["Fr", "2c", 0.25, 0.25, 0.3605], ["Mg", "2a", 0.75, 0.25, 0], ["Sb", "2c", 0.25, 0.25, 0.8259]], "relaxed_in": "r²SCAN+rVV10", "starting_structure": "a guess, made by putting other elements into another crystal's structure, with its cell estimated from like compounds, by learned potentials and a fit to DFT's volumes"}, "ground_state": {"method": "r²SCAN+rVV10", "program": "dft", "energy_above_hull_meV_per_atom": 0, "band_gap_eV": 1.15, "band_gap_with_spin_orbit_eV": 0.93, "magnetic_order": "none"}, "run_times": {"this_property": ["HSE06 single point (6 atoms, 64 k-points): 10 s on 16 vCPUs (Intel Xeon).", "HSE06 single point with band energies (6 atoms, 18 k-points, bands at 1 k-point): 5 s on 16 vCPUs (Intel Xeon).", "HSE06+SOC single point with band energies (6 atoms, 18 k-points, bands at 1 k-point): 2.1 min on 32 vCPUs (Intel Xeon).", "Together these used 72 vCPU-minutes."]}}